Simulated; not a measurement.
{"formula": "TiMn3P2", "space_group": "C2/m", "property": "orbital make-up of the electronic states", "method": {"name": "r²SCAN, with Löwdin's projections of the states", "program": "our DFT code", "known_error": "In our tests on 61 crystals, our DFT code and VASP agreed within 0.05 eV on a centre and 1 point on a share nine times in ten, but another choice of orbitals often changes a share by 10 to 60% of itself, and typically moves a centre by 0.1 eV, or by 0.3 for an early metal's d and 0.7 for a metal's p."}, "notes": ["Our DFT code projects the states on free atoms' orbitals, made orthogonal by Löwdin's method, and our own script averages over energy, so counts and shares are approximate.", "A shell's centre is the mean energy of the middle 80% of its filled states, over all its element's atoms, and its marks are the means around their 10% and 90% points. Its count includes its share of the bonds, so a formally empty shell has one too.", "Energies are from the Fermi level, and states are counted down to −12 eV, or −17 for Ti 3d and P 3p. A shell may have gaps between its marks, so its centre is a mean and needn't be a level. Weight in a distant band can pull a mark far out, and the centre too.", "Densities of states are of both spins, and are converged to about 5%, except beside narrow peaks and in dips. Those at the Fermi level are averaged over about 0.1 eV, so beside a steep edge they take in its tail.", "The rest of the states lies in shells that aren't named, such as most elements' outer s, or in no orbital, as between the atoms. Most metals' empty p shells aren't projected on, so their neighbours' counts and shares take in part of that weight.", "The remaining notes are on the crystal's structure and ground state.", "r²SCAN can give a metal moments that are too large, or that the real one lacks, and can choose the wrong order."], "values": {"filled_shells": {"Ti 3d": {"electrons_per_atom": 3.0, "centre_eV": -2.07, "lower_mark_eV": -5.8, "upper_mark_eV": -0.4}, "Mn 3d": {"electrons_per_atom": 5.9, "centre_eV": -2.48, "lower_mark_eV": -5.2, "upper_mark_eV": -0.8}, "P 3p": {"electrons_per_atom": 3.9, "centre_eV": -5.09, "lower_mark_eV": -7.0, "upper_mark_eV": -2.3}}, "states_at_the_fermi_level_per_eV_per_atom": 0.44, "mean_states_per_eV_per_atom_in_ranges_from_the_fermi_level": {"−1.5 to 0 eV": 0.8, "−0.3 to 0 eV": 0.47, "0 to 0.3 eV": 0.47, "0 to 1.5 eV": 0.81}, "shares_at_the_fermi_level_percent": {"Mn 3d": 59, "Ti 3d": 26, "P 3p": 8, "the rest": 7}, "states_at_the_fermi_level_per_eV_per_atom_of_its_element": {"Ti 3d": 0.69, "Mn 3d": 0.52, "P 3p": 0.1}}, "structure": {"cell": {"a": 15.372, "b": 3.453, "c": 9.162, "beta": 106.81}, "sites": [["Ti", "2a", 0, 0, 0], ["Ti", "4i", 0.1472, 0, 0.692], ["Mn", "2d", 0, 0.5, 0.5], ["Mn", "4i", 0.0437, 0, 0.3436], ["Mn", "4i", 0.2143, 0, 0.3981], ["Mn", "4i", 0.3208, 0, 0.034], ["Mn", "4i", 0.3846, 0, 0.7976], ["P", "4i", 0.2058, 0, 0.1489], ["P", "4i", 0.3598, 0, 0.5256], ["P", "4i", 0.4561, 0, 0.2078]], "relaxed_in": "r²SCAN", "starting_structure": "a guess, made by putting other elements into a known structure and scaling its cell"}, "ground_state": {"method": "r²SCAN", "program": "our DFT code", "energy_above_hull_meV_per_atom": 165, "magnetic_order": "ferrimagnetic"}, "notes_on_the_results": {"notes": ["Within 1.5 eV of the Fermi level the density of states, per eV and atom and averaged over about 0.1 eV, is highest (1.34) at the upper end of that range. Within 1.5 eV of the Fermi level it is lowest (0.43) at +0.05 eV."]}, "run_times": {"this_property": ["Our DFT code, r²SCAN single point with density of states (18 atoms, 484 k-points, 3,200-point k-mesh for the density of states, spin-polarised): 5.2 min on 16 vCPUs (AMD EPYC)."]}}